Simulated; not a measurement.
{"formula": "La4RhAl12", "space_group": "Im-3m", "property": "orbital make-up of the electronic states", "method": {"name": "r²SCAN, with Löwdin's projections of the states", "program": "our DFT code", "known_error": "In our tests on 61 crystals, our DFT code and VASP agreed within 0.05 eV on a centre and 1 point on a share nine times in ten, but another choice of orbitals often changes a share by 10 to 60% of itself, and typically moves a centre by 0.1 eV, or by 0.3 for an early metal's d and 0.7 for a metal's p."}, "notes": ["Our DFT code projects the states on free atoms' orbitals, made orthogonal by Löwdin's method, and our own script averages over energy, so counts and shares are approximate.", "A shell's centre is the mean energy of the middle 80% of its filled states, over all its element's atoms, and its marks are the means around their 10% and 90% points. Its count includes its share of the bonds, so a formally empty shell has one too.", "Energies are from the Fermi level, and states are counted down to −12 eV, or −17 for La 5d and Al 3p. A shell may have gaps between its marks, so its centre is a mean and needn't be a level. Weight in a distant band can pull a mark far out, and the centre too.", "Densities of states are of both spins, and are converged to about 5%, except beside narrow peaks and in dips. Those at the Fermi level are averaged over about 0.1 eV, so beside a steep edge they take in its tail.", "The rest of the states lies in shells that aren't named, such as most elements' outer s, or in no orbital, as between the atoms. Most metals' empty p shells aren't projected on, so their neighbours' counts and shares take in part of that weight.", "The d shell of La is wide enough to take in part of the neighbours' states, so its weight in the filled states and at the Fermi level can be too high.", "The f shell of La is empty in the free atom, so its count is mixed in from other states, and its weight in the filled states and at the Fermi level depends much on the projection."], "values": {"filled_shells": {"La 5d": {"electrons_per_atom": 2.8, "centre_eV": -2.21, "lower_mark_eV": -5.3, "upper_mark_eV": -0.5}, "La 4f": {"electrons_per_atom": 0.1, "centre_eV": -1.33, "lower_mark_eV": -3.9, "upper_mark_eV": -0.1}, "Rh 4d": {"electrons_per_atom": 8.5, "centre_eV": -2.67, "lower_mark_eV": -4.0, "upper_mark_eV": -1.3}, "Al 3p": {"electrons_per_atom": 2.0, "centre_eV": -2.76, "lower_mark_eV": -8.7, "upper_mark_eV": -0.6}}, "states_at_the_fermi_level_per_eV_per_atom": 0.32, "mean_states_per_eV_per_atom_in_ranges_from_the_fermi_level": {"−1.5 to 0 eV": 0.59, "−0.3 to 0 eV": 0.46, "0 to 0.3 eV": 0.25, "0 to 1.5 eV": 0.36}, "shares_at_the_fermi_level_percent": {"Al 3p": 46, "La 5d": 28, "La 4f": 6, "Rh 4d": 4, "the rest": 16}, "states_at_the_fermi_level_per_eV_per_atom_of_its_element": {"La 5d": 0.38, "La 4f": 0.087, "Rh 4d": 0.23, "Al 3p": 0.21}}, "structure": {"cell": {"a": 8.913}, "sites": [["La", "8c", 0.25, 0.25, 0.25], ["Rh", "2a", 0, 0, 0], ["Al", "12d", 0.25, 0, 0.5], ["Al", "12e", 0.2855, 0, 0]], "relaxed_in": "r²SCAN", "starting_structure": "a guess, made by putting other elements into a known structure and scaling its cell"}, "ground_state": {"method": "r²SCAN", "program": "our DFT code", "energy_above_hull_meV_per_atom": 84, "magnetic_order": "none"}, "notes_on_the_results": {"notes": ["Within 1.5 eV of the Fermi level the density of states, per eV and atom and averaged over about 0.1 eV, is highest (0.98) at the lower end of that range. Within 1.5 eV of the Fermi level it is lowest (0.22) at +0.25 eV."]}, "run_times": {"this_property": ["Our DFT code, r²SCAN single point with density of states (17 atoms, 6×6×6 k-mesh, 11×11×11 k-mesh for the density of states): 15 s on 16 vCPUs (AMD EPYC)."]}}